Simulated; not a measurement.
{"property": "energy of slip along a plane", "host": "Si", "host_structure": "diamond-cubic", "slip": "slip by 1/6[1 1 -2] on (1 1 1), in the glide set", "condition": "2×10²⁰ free electrons per cm³", "series": ["The slip by 1/6[1 1 -2] on (1 1 1), in the glide set in diamond-cubic Si, by free carriers"], "definition": "It's the generalised stacking-fault energy: the excess over the perfect crystal, for each unit of area, as the crystal above a plane slips on that below. Its highest value is the unstable fault energy, and isn't a dislocation's Peierls barrier. On the straight path the atoms and the cell relax only along the normal. No atom relaxes along the vector, and the plane keeps its smallest cell, so a lower route may exist. The carriers have a uniform background of opposite charge in place of dopants, in the neutral crystal's lattice. The smearing weakens their binding, and a deep level can draw only on the carriers of this short cell.", "method": "r²SCAN, with plane waves and PAW, in a leaning periodic cell of 14 atoms with no vacuum, and one slip plane in its 22 Å. The learned potential PET-MAD mapped 99 shifts, up to 0.8 Å to either side of the straight path, in the unstrained neutral crystal. It found no route over 4% lower, and r²SCAN's top fell by under 2% when it was shaken and freed sideways. The plane waves faded out smoothly about a cutoff of 300 eV, with Gaussian smearing of 0.1 eV, and energies are taken to zero width. It was relaxed on 10×10×1 (generalised) k-points, and its energy is on 21×21×2 (generalised). The DFT code's search for lower electronic states ran on each final structure, and included magnetic ones. HSE06, PBEsol and LDA repeated the highest points and the end as single points on r²SCAN's structures, at 300, 300 and 300 eV. The structures were scaled by 0.998 for PBEsol and 0.992 for LDA, which brings the pure host to that functional's own volume. HSE06 took the coarser mesh, and its energies add r²SCAN's change from that to the finer one. There is no spin–orbit coupling, and no vibration or temperature. Neighbours are listed out to 2.88 Å, or to 1.22 times the nearest one's distance if that is more.", "known_errors": "The energy of slip hasn't been checked against measurements. Cells half as long again moved six curves' tops by 0.3% on average. A search on a wider grid, with about four times the points, found no lower unbroken path for any of 20 curves drawn at random. The effect of strain or of carriers hasn't been checked against measurements.", "geometry_r2SCAN": {"vector_in_the_printed_cells_ang": [1.925, 1.111, 0.0], "its_length_ang": 2.223, "gap_between_the_atomic_planes_ang": 0.786}, "straight_path": {"highest_energy_mJ_per_m2": {"r2SCAN": 1925, "HSE06": 2008, "PBEsol": 1767, "LDA": 1792}, "agreement": "The methods agree on the sign. They span 241, or 13% of their mean size.", "its_share_of_the_vector": 0.5, "steepest_slope_r2SCAN_GPa": 29.08, "curve_r2SCAN": {"share_of_the_vector": [0.1, 0.2, 0.3, 0.4, 0.5, 0.6, 0.7, 0.8, 0.9, 1.0], "energy_mJ_per_m2": [311, 933, 1466, 1805, 1925, 1812, 1487, 969, 363, 56.4], "restoring_stress_GPa": [24.76, 27.26, 19.95, 10.72, 0.04, -10.18, -19.38, -26.27, -24.42, 0.0], "expansion_along_the_normal_ang": [0.04, 0.11, 0.18, 0.23, 0.25, 0.23, 0.19, 0.13, 0.07, 0.04], "shortest_distance_across_the_plane_ang": ["Si–Si 2.28", "Si–Si 2.24", "Si–Si 2.23", "Si–Si 2.23", "Si–Si 2.23", "Si–Si 2.23", "Si–Si 2.23", "Si–Si 2.25", "Si–Si 2.28", "Si–Si 2.36"]}, "at_the_highest_point_r2SCAN": {"on_the_coarser_mesh_mJ_per_m2": 1923, "nearest_inequivalent_atoms": [{"element": "Si", "height_ang": -3.67, "neighbours_ang": "3 Si at 2.354, 1 Si at 2.359"}, {"element": "Si", "height_ang": -2.89, "neighbours_ang": "1 Si at 2.328, 3 Si at 2.354"}, {"element": "Si", "height_ang": -0.56, "neighbours_ang": "2 Si at 2.229, 1 Si at 2.328"}], "cell_ang": [[3.85, 0.0, 0.0], [1.925, 3.334, 0.0], [-0.962, 1.667, 22.253]], "atoms_ang": ["Si 1.925 1.111 0.247", "Si 1.925 1.111 2.605", "Si 3.850 2.223 3.387", "Si 3.850 2.223 5.746", "Si 1.925 3.334 6.523", "Si 1.925 3.334 8.851", "Si 2.887 1.667 9.974", "Si 2.887 1.667 12.302", "Si 0.962 2.778 13.079", "Si 0.962 2.778 15.438", "Si 2.887 3.890 16.220", "Si 2.887 3.890 18.578", "Si 2.887 1.667 19.360", "Si 2.887 1.667 21.718"]}}, "energy_at_the_straight_path's_end_mJ_per_m2": {"r2SCAN": 56.4, "HSE06": 54.5, "PBEsol": 36.2, "LDA": 37.8}, "perfect_crystal_r2SCAN": {"space_group": "Fd-3m (227)", "unstrained_cell_to_which_the_indices_refer": {"a_ang": 5.444, "b_ang": 5.444, "c_ang": 5.444, "alpha": 90.0, "beta": 90.0, "gamma": 90.0}, "bulk_modulus_at_fixed_shape_and_sites_GPa": 97, "unstrained_gap_eV": 0.77, "atoms": [{"element": "Si", "neighbours_ang": "4 Si at 2.358", "bader_charge_e": 0.0}]}, "run_times": ["r²SCAN relaxation of the perfect crystal, in the DFT code (2 atoms): 6 s on 8 vCPUs (AMD EPYC).", "a search of paths of slip on the learned potential PET-MAD (8 atoms): 19 s on 16 vCPUs (AMD EPYC).", "r²SCAN single points of the perfect crystal, in the DFT code (14 atoms): 34 s on 8 vCPUs (AMD EPYC).", "r²SCAN relaxations and single points along a slip, in the DFT code, 2 runs (14 atoms): 52 to 193 s each on 16 vCPUs (AMD EPYC).", "HSE06 single points on r²SCAN's structures, in the DFT code (14 atoms): 14 s on one H100.", "PBEsol search for the perfect crystal's volume, in the DFT code (2 atoms): 4 s on 8 vCPUs (AMD EPYC).", "PBEsol single points on r²SCAN's structures, in the DFT code (14 atoms): 27 s on 16 vCPUs (AMD EPYC).", "LDA search for the perfect crystal's volume, in the DFT code (2 atoms): 4 s on 8 vCPUs (AMD EPYC).", "LDA single points on r²SCAN's structures, in the DFT code (14 atoms): 23 s on 16 vCPUs (AMD EPYC)."]}